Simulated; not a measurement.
{"material": "P6₃/mmc Nb₂GaC(10-10) on P-4m2 InGaSb₂(100) [zincblende (110)]", "family": "metals on semiconductors and insulators", "design": {"substrate": "InGaSb2", "film": "Nb2GaC", "fit": 1}, "method": "One abrupt interface between two stoichiometric slabs in vacuum, at 0 K, with the film strained to the substrate. Indices are on the axes of each space group's standard setting. Each crystal was relaxed beforehand in r²SCAN+rVV10 in VASP. The learned potential PET-MAD ranked its faces and endings, and with D3 chose the arrangement, and but for magnetic metals and some other magnets set the film's thinning and inner displacements and each slab's far face, which DFT holds as they are. r²SCAN+rVV10 in our DFT code (PAW, 480 eV, dipole correction) relaxed up to 6 Å on each side of the interface, and the same atoms of each slab alone, for up to three pairs of endings. The values are those of the pair with the highest work of separation less the cost of its two cuts, which is the potential's less what the bare slabs gain in DFT. Band edges are those of the unstrained bulk crystals in HSE06, plus any spin–orbit shift from r²SCAN in VASP, lined up by the atoms' potentials in each slab's middle, and followed to the interface along any field there.", "check_against_measurements": {"summary": "The barriers were compared with published measurements on 249 pairs, whatever face was measured and with a pair's two barriers related by its measured gap, and were 0.45 eV off for electrons and 0.53 for holes (root mean square), with the largest misses on wide gaps. Their differences between two substrates under one metal beat predicting none, though for electrons only narrowly without the gaps of over 5 eV, but those between two metals on one substrate didn't: they were 0.44 eV off against 0.38, though 70% of those measured at 0.2 eV or more had the right sign. The works were compared with those of 62 pairs, mostly from liquid drops on ceramics or glass and then raised by 28% (the median by which the solid metals' calculated surface energies exceed their liquids' measured surface tensions), and were 0.76 J/m² too high on average, most of all on nitrides, SiC and diamond, and their differences were worse than predicting none (1.04 against 0.54 J/m²). The dipole is unchecked. Where two metals' barriers were calculated to differ by 0.65 eV or more, the measured difference was typically a third of that, so a ranking of metals is the calculation's, and may not hold in real contacts. The 25 electron barriers that were calculated at 0.6 eV or less, with 1.5 eV or more for holes, were 0.5 eV too low on average. About a fifth of the library was added after this comparison: most of its magnets, ordered alloys and semimetals, every crystal of over 24 atoms, and those with Pr, Nd or a noble gas. Eleven electron barriers with those metals, seven of them Cr's, were then 0.77 eV off, or 0.43 without Cr on BN, which was 2.2 eV too low. Three more were stopped unfinished.", "properties": {"electron barrier": {"bar": "missed, with an error in a change of substrate of 0.63 eV, against a bar of 0.40 and 1.31 for predicting no change", "least_change_taken_as_resolved": "0.65 eV"}, "hole barrier": {"bar": "missed, with an error in a change of substrate of 0.80 eV, against a bar of 0.40 and 1.71 for predicting no change", "least_change_taken_as_resolved": "0.8 eV"}}, "failed": {"a barrier's change between two metals on one substrate": "an error of 0.44 eV, against a bar of 0.40 and 0.38 for predicting no change", "work of separation": "an error in a change of 1.04 J/m², against a bar of 0.45 and 0.54 for predicting no change"}}, "known_limit": "Against measurements of liquid metals on crystals with a gap, this method's works of separation did worse than predicting no change. They are those of ideal, clean faces, and can be many times the measured ones, above all on diamond, SiC and nitrides.", "warnings": ["Under this face, InGaSb₂'s ordered cell has planes with unlike shares of In and Ga, where a random alloy's are alike. So its bare levels and the values belong to this ordering and ending, and needn't be the alloy's.", "InGaSb₂ is a small ordered cell, which stands for a crystal whose mixed atoms are usually disordered. Its gap and band edges may differ from a random one's by a few tenths of an eV.", "Nothing tests how far the two crystals would react in time, or whether this interface could be grown. Other faces, endings or oxygen contents can give very different values."], "caution": "Some of these results are doubtful; see the notes after them.", "substrate": {"formula": "InGaSb2", "space_group": "P-4m2", "lattice_lengths_A": [4.445, 4.445, 6.388], "face": "(100)", "cells_in_the_ending": 1, "outer_planes_before_relaxing": "InSb, GaSb at 2.2 Å", "on_the_relaxed_bare_face": "each element's outermost atom lies at a depth of 0.0 Å for Sb, 0.7 Å for In and 2.4 Å for Ga", "hse06_gap_eV": 0.11, "r2scan_rvv10_gap_without_spin_orbit_coupling_eV": 0.06, "spin_orbit_coupling_included": true, "bare_ionisation_energy_eV": 4.44, "bare_electron_affinity_eV": 4.32}, "film": {"formula": "Nb2GaC", "space_group": "P6_3/mmc", "lattice_lengths_A": [3.126, 3.126, 13.54], "face": "(10-10)", "cells_in_the_ending": 1, "outer_planes_before_relaxing": "Ga, Nb₂ at 0.9 Å, C₂ at 1.8 Å, Nb₂Ga at 2.7 Å", "on_the_relaxed_bare_face": "each element's outermost atom lies at a depth of 0.0 Å for Ga, 1.0 Å for Nb and 1.5 Å for C", "note": "The lattice lengths are the unstrained crystal's, and the bare levels the strained film's.", "bare_work_function_eV": 4.16}, "fit": "2 cells of Nb₂GaC(10-10) on 3 of InGaSb₂(100), with [1-210] along [001], in 85.2 Å² and 140 atoms; the film is strained by +2.2% and −1.5% in the plane and +0.2% along its normal", "values": {"electron_barrier_eV": 0.01, "hole_barrier_eV": 0.1, "work_of_separation_J_per_m2": 1.14, "shortest_distance_across_A": 2.69, "interface_dipole_eV": -0.18}, "standard_errors": {"work_of_separation_J_per_m2": 0.01, "electron_barrier_eV": 0.2, "hole_barrier_eV": 0.2, "interface_dipole_eV": 0.21, "shortest_distance_across_A": 0.07}, "definitions": {"electron_barrier_eV": "The substrate's conduction edge less the Fermi level.", "hole_barrier_eV": "The Fermi level less the substrate's valence edge.", "work_of_separation_J_per_m2": "The energy to part the interface into two relaxed slabs, with the film still strained.", "shortest_distance_across_A": "The shortest distance between an atom of the substrate and one of the film.", "interface_dipole_eV": "How far joining raises the film's levels against the substrate's, from where a common vacuum level puts them.", "standard_errors": "Rough allowances for tied endings, a field in a slab, charge in r²SCAN's bands or a semimetal's gap on the k-mesh. They aren't statistical, and leave out the method's own error."}, "search": ["the learned potential PET-MAD, with D3's dispersion, relaxed 32 placings of 2 pairs of endings, and has a work of separation of 1.23 J/m² for this one", "InGaSb₂ ends, before relaxing and in one cell of its face, in InSb, GaSb at 2.2 Å", "Nb₂GaC ends, before relaxing and in one cell of its face, in Ga, Nb₂ at 0.9 Å, C₂ at 1.8 Å, Nb₂Ga at 2.7 Å", "InGaSb₂'s indices are on its ordered cell's axes, and its (100) is the (110) face of its parent zincblende"], "other_endings": ["in the same DFT with InGaSb₂ ending in GaSb, InSb at 2.2 Å, which ranks 0.02 J/m² behind: electron barrier 0.00 eV, hole barrier 0.12 eV, dipole −0.30 eV and work of separation 1.12 J/m², with a bare ionisation energy of 4.58 eV for InGaSb₂ and Ga–Ga nearest across (its joined cell's furthest atom, of Ga, moved 1.19 Å; less sure, for charge in r²SCAN's own bands and a negative barrier)", "another pair of endings ties with the first, in this ranking or in the potential's alone, so its values could have come first"], "bonding": "shortest distance across 2.69 Å (Ga–In, the film's atom first); contacts within 1.17 times their covalent radii and 0.7 Å of both atoms' shortest: Ga–In 2.3 per nm² at 2.69–3.06 Å, Nb–Sb 4.7 per nm² at 2.78–3.03 Å, Nb–In 7.0 per nm² at 2.94–3.48 Å", "structure": {"cell_A": [[0.0, 6.388, 0.0], [-13.334, 0.0, 0.0], [0.0, 0.0, 50.4]], "symbols": "Ga Sb In Sb Ga Sb In Sb Ga Sb In Sb Ga Sb In Sb Ga Sb In Sb Ga Sb In Sb Ga Sb In Sb Ga Sb In Sb Ga Sb In Sb Ga Sb In Sb Ga Sb In Sb Ga Sb In Sb Ga Sb In Sb Ga Sb In Sb Ga Sb In Sb Ga Nb Nb C C Nb Nb Ga Nb Nb Ga C C Nb Nb Ga Nb Nb Ga C C Nb Nb Ga Nb Nb Ga C C Nb Nb Ga Nb Nb Ga C C Nb Nb Ga Ga Nb Nb C C Nb Nb Ga Nb Nb Ga C C Nb Nb Ga Nb Nb Ga C C Nb Nb Ga Nb Nb Ga C C Nb Nb Ga Nb Nb Ga C C Nb Nb Ga", "substrate_atoms": 60, "positions_from_the_learned_potential_A": [[-6.67, 2.76, 8.26], [-8.89, 1.56, 7.4], [-8.89, 0.08, 9.84], [-6.67, 4.74, 10.0], [-6.67, 3.19, 12.17], [-8.89, 1.71, 12.17], [-8.89, 0.0, 14.39], [-6.67, 4.68, 14.39], [-6.67, 3.19, 16.61], [-8.89, 1.71, 16.61], [-8.89, 0.0, 18.83], [-6.67, 4.68, 18.83], [-6.67, 3.19, 21.05], [-8.89, 1.71, 21.05], [-8.89, 6.33, 23.23], [-6.59, 4.74, 23.2], [-6.55, 3.09, 25.25], [-8.89, 1.81, 25.32], [-8.89, 6.23, 27.28], [-6.61, 4.56, 27.45], [-2.23, 2.76, 8.26], [-4.45, 1.56, 7.4], [-4.44, 0.08, 9.84], [-2.22, 4.74, 10.0], [-2.22, 3.19, 12.17], [-4.44, 1.71, 12.17], [-4.44, 0.0, 14.39], [-2.22, 4.68, 14.39], [-2.22, 3.19, 16.61], [-4.44, 1.71, 16.61], [-4.44, 0.0, 18.83], [-2.22, 4.68, 18.83], [-2.22, 3.19, 21.05], [-4.44, 1.71, 21.05], [-4.35, 0.06, 23.34], [-2.22, 4.63, 23.35], [-2.23, 3.39, 25.75], [-4.33, 1.68, 25.66], [-4.36, 0.02, 28.02], [-2.22, 4.51, 28.24], [-11.11, 2.76, 8.26], [-0.0, 1.56, 7.4], [-13.33, 0.08, 9.84], [-11.11, 4.74, 10.0], [-11.11, 3.19, 12.17], [0.0, 1.71, 12.17], [0.0, 0.0, 14.39], [-11.11, 4.68, 14.39], [-11.11, 3.19, 16.61], [0.0, 1.71, 16.61], [0.0, 0.0, 18.83], [-11.11, 4.68, 18.83], [-11.11, 3.19, 21.05], [0.0, 1.71, 21.05], [-0.1, 0.06, 23.34], [-11.19, 4.74, 23.2], [-11.23, 3.09, 25.25], [-0.12, 1.69, 25.66], [-0.09, 0.02, 28.02], [-11.17, 4.57, 27.45], [-2.23, 4.77, 43.0], [-4.33, 3.18, 42.1], [-0.13, 3.17, 42.1], [-12.12, 4.77, 41.56], [-5.67, 4.77, 41.56], [-6.74, 3.18, 40.54], [-11.05, 3.17, 40.54], [-2.23, 3.17, 40.39], [-4.39, 1.58, 39.61], [-0.06, 1.57, 39.61], [-8.9, 1.58, 39.69], [-12.17, 3.17, 38.72], [-5.62, 3.17, 38.72], [-6.79, 4.77, 37.82], [-11.0, 4.76, 37.82], [-2.23, 4.77, 37.84], [-4.36, 3.19, 36.94], [-0.09, 3.15, 36.94], [-8.89, 3.18, 36.96], [-12.23, 4.77, 36.03], [-5.56, 4.77, 36.04], [-6.76, 3.15, 35.14], [-11.03, 3.19, 35.13], [-2.23, 3.17, 35.12], [-4.34, 1.57, 34.26], [-0.11, 1.58, 34.26], [-8.89, 1.57, 34.33], [-12.28, 3.19, 33.33], [-5.51, 3.19, 33.33], [-6.79, 4.77, 32.43], [-10.99, 4.78, 32.43], [-2.23, 4.83, 32.43], [-4.32, 3.18, 31.54], [-0.13, 3.19, 31.53], [-8.89, 2.99, 31.82], [-12.36, 1.59, 30.56], [-5.43, 1.58, 30.56], [-6.67, 3.18, 29.92], [-11.12, 3.18, 29.92], [-8.9, 1.72, 29.22], [-2.23, 1.58, 43.0], [-4.33, 6.37, 42.1], [-0.13, 6.37, 42.1], [-12.12, 1.57, 41.56], [-5.67, 1.58, 41.56], [-6.74, 6.37, 40.54], [-11.05, 6.36, 40.54], [-2.23, 6.36, 40.39], [-4.39, 4.77, 39.61], [-0.06, 4.76, 39.61], [-8.9, 4.77, 39.69], [-12.17, 6.36, 38.72], [-5.62, 6.37, 38.72], [-6.79, 1.58, 37.82], [-11.0, 1.57, 37.82], [-2.23, 1.58, 37.84], [-4.36, 6.38, 36.94], [-0.09, 6.34, 36.94], [-8.89, 6.37, 36.96], [-12.23, 1.58, 36.03], [-5.56, 1.57, 36.04], [-6.76, 6.34, 35.14], [-11.03, 6.39, 35.13], [-2.23, 6.37, 35.12], [-4.35, 4.77, 34.25], [-0.1, 4.77, 34.25], [-8.89, 4.77, 34.3], [-12.28, 6.35, 33.33], [-5.51, 6.35, 33.33], [-6.68, 1.57, 32.47], [-11.11, 1.57, 32.47], [-2.23, 1.54, 32.41], [-4.35, 6.36, 31.51], [-0.1, 6.37, 31.51], [-8.89, 0.17, 31.73], [-12.34, 4.77, 30.63], [-5.44, 4.77, 30.63], [-6.7, 6.35, 29.81], [-11.09, 6.35, 29.81], [-8.89, 4.7, 29.97]], "relaxed_positions_A": [[-6.67, 2.76, 8.26], [-8.89, 1.56, 7.4], [-8.89, 0.08, 9.84], [-6.67, 4.74, 10.0], [-6.67, 3.19, 12.17], [-8.89, 1.71, 12.17], [-8.89, 0.0, 14.39], [-6.67, 4.68, 14.39], [-6.67, 3.19, 16.61], [-8.89, 1.71, 16.61], [-8.89, 0.0, 18.83], [-6.67, 4.68, 18.83], [-6.67, 3.19, 21.05], [-8.89, 1.71, 21.05], [-8.89, 6.3, 23.21], [-6.58, 4.73, 23.2], [-6.55, 3.05, 25.22], [-8.89, 1.76, 25.32], [-8.89, 6.23, 27.32], [-6.65, 4.49, 27.47], [-2.23, 2.76, 8.26], [-4.45, 1.56, 7.4], [-4.44, 0.08, 9.84], [-2.22, 4.74, 10.0], [-2.22, 3.19, 12.17], [-4.44, 1.71, 12.17], [-4.44, 0.0, 14.39], [-2.22, 4.68, 14.39], [-2.22, 3.19, 16.61], [-4.44, 1.71, 16.61], [-4.44, 0.0, 18.83], [-2.22, 4.68, 18.83], [-2.22, 3.19, 21.05], [-4.44, 1.71, 21.05], [-4.34, 0.06, 23.34], [-2.22, 4.62, 23.34], [-2.22, 3.3, 25.71], [-4.35, 1.62, 25.7], [-4.36, -0.09, 28.05], [-2.23, 4.4, 28.18], [-11.11, 2.76, 8.26], [-0.0, 1.56, 7.4], [-13.33, 0.08, 9.84], [-11.11, 4.74, 10.0], [-11.11, 3.19, 12.17], [0.0, 1.71, 12.17], [0.0, 0.0, 14.39], [-11.11, 4.68, 14.39], [-11.11, 3.19, 16.61], [0.0, 1.71, 16.61], [0.0, 0.0, 18.83], [-11.11, 4.68, 18.83], [-11.11, 3.19, 21.05], [0.0, 1.71, 21.05], [-0.1, 0.06, 23.34], [-11.2, 4.73, 23.2], [-11.23, 3.05, 25.22], [-0.1, 1.62, 25.7], [-0.1, -0.09, 28.05], [-11.14, 4.49, 27.47], [-2.23, 4.83, 43.04], [-4.33, 3.23, 42.15], [-0.13, 3.23, 42.15], [-12.12, 4.82, 41.6], [-5.67, 4.83, 41.6], [-6.74, 3.23, 40.59], [-11.05, 3.22, 40.59], [-2.23, 3.22, 40.43], [-4.39, 1.63, 39.66], [-0.06, 1.63, 39.66], [-8.9, 1.64, 39.74], [-12.17, 3.22, 38.76], [-5.62, 3.23, 38.76], [-6.79, 4.83, 37.87], [-11.0, 4.82, 37.86], [-2.23, 4.83, 37.89], [-4.36, 3.25, 36.98], [-0.09, 3.2, 36.99], [-8.89, 3.23, 37.0], [-12.23, 4.82, 36.08], [-5.56, 4.82, 36.08], [-6.76, 3.2, 35.18], [-11.03, 3.25, 35.18], [-2.23, 3.23, 35.16], [-4.32, 1.63, 34.29], [-0.13, 1.63, 34.29], [-8.89, 1.62, 34.41], [-12.28, 3.25, 33.38], [-5.5, 3.24, 33.38], [-6.76, 4.82, 32.49], [-11.02, 4.83, 32.49], [-2.23, 4.85, 32.39], [-4.32, 3.23, 31.56], [-0.13, 3.23, 31.56], [-8.89, 3.08, 31.91], [-12.31, 1.64, 30.64], [-5.47, 1.64, 30.64], [-6.71, 3.22, 29.95], [-11.08, 3.23, 29.95], [-8.89, 1.8, 29.17], [-2.23, 1.63, 43.04], [-4.33, 6.42, 42.15], [-0.13, 6.42, 42.15], [-12.12, 1.63, 41.6], [-5.67, 1.63, 41.6], [-6.74, 6.42, 40.59], [-11.05, 6.42, 40.59], [-2.23, 6.42, 40.43], [-4.39, 4.83, 39.66], [-0.06, 4.82, 39.66], [-8.9, 4.83, 39.74], [-12.17, 6.42, 38.76], [-5.62, 6.42, 38.76], [-6.79, 1.63, 37.87], [-11.0, 1.62, 37.86], [-2.23, 1.63, 37.89], [-4.36, 6.44, 36.98], [-0.09, 6.4, 36.99], [-8.89, 6.42, 37.0], [-12.23, 1.63, 36.08], [-5.56, 1.63, 36.08], [-6.76, 6.4, 35.18], [-11.03, 6.44, 35.18], [-2.23, 6.42, 35.16], [-4.33, 4.82, 34.29], [-0.12, 4.83, 34.29], [-8.89, 4.82, 34.34], [-12.3, 6.41, 33.36], [-5.49, 6.41, 33.37], [-6.69, 1.63, 32.53], [-11.1, 1.64, 32.53], [-2.23, 1.6, 32.37], [-4.35, 6.42, 31.53], [-0.11, 6.43, 31.52], [-8.89, 0.21, 31.83], [-12.34, 4.82, 30.65], [-5.45, 4.81, 30.65], [-6.71, 6.41, 29.81], [-11.08, 6.41, 29.81], [-8.89, 4.8, 30.03]], "largest_force_eV_per_A": 0.045}, "notes_on_the_results": {"warnings": ["r²SCAN inverts InGaSb₂'s bands, at least with spin–orbit coupling, so its shifts are those of its p and s levels at Γ, which were told apart once beforehand. Its edges are less sure for that.", "The Fermi level has reached r²SCAN's own conduction band, whose carriers hold it back, so the barriers are less sure. The edges are read just behind the relaxed atoms."]}, "run_times": ["structure search with the learned potential PET-MAD and D3 (140 atoms): 219 s on 16 vCPUs (AMD EPYC).", "r²SCAN+rVV10 potentials and edges of a bulk crystal in our DFT code (4 atoms): 4 s on 16 vCPUs (AMD EPYC).", "HSE06 band edges of a bulk crystal in our DFT code (4 atoms): 6 s on 16 vCPUs (AMD EPYC).", "r²SCAN+rVV10 relaxation of a slab in our DFT code, 5 runs (60 to 140 atoms): 85 to 680 s each on 16 vCPUs (AMD EPYC, Intel Xeon).", "r²SCAN+rVV10 single point of a slab in our DFT code, 2 runs (140 atoms): 263 to 383 s each on 60 vCPUs (AMD EPYC, Intel Xeon).", "r²SCAN+rVV10 single point of a slab in our DFT code, 3 runs (60 to 80 atoms): 103 to 122 s each on 16 vCPUs (AMD EPYC)."]}